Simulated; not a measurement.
{"material": "I4₁/amd ScVO₄(101) on P-4m2 AlInAs₂(112) [zincblende (110)]", "family": "junctions of semiconductors and insulators", "design": {"substrate": "AlInAs2", "film": "ScVO4", "fit": 1}, "method": "One abrupt interface between two stoichiometric slabs in vacuum, at 0 K, with the film strained to the substrate. Indices are on the axes of each space group's standard setting. Each crystal was relaxed beforehand in r²SCAN+rVV10 in VASP. The learned potential PET-MAD ranked its faces and endings, and with D3 chose the arrangement, and but for magnetic metals and some other magnets set the film's thinning and inner displacements and each slab's far face, which DFT holds as they are. r²SCAN+rVV10 in our DFT code (PAW, 480 eV, dipole correction) relaxed up to 6 Å on each side of the interface, and the same atoms of each slab alone, for up to three pairs of endings. The values are those of the pair with the highest work of separation less the cost of its two cuts, which is the potential's less what the bare slabs gain in DFT. Band edges are those of the unstrained bulk crystals in HSE06, plus any spin–orbit shift from r²SCAN in VASP, lined up by the atoms' potentials in each slab's middle, and followed to the interface along any field there.", "check_against_measurements": {"summary": "The valence offsets were compared with published measurements on 103 pairs, whatever face was measured, and the conduction offsets on 40, many of them derived from measured gaps. They were 0.91 and 0.93 eV off (root mean square). Half of the valence offsets were within 0.38 eV, but 19 missed by over 1 eV, and the worst by 3.9 eV. Sorted afterwards, those with a face that is said to be made neutral by a partly filled plane, or with a warning of a field, did no better than predicting no change, and those with a gap of over 6 eV were about 1.2 eV off. The work and the dipole are unchecked. About a fifth of the library was added after this comparison: most of its magnets, ordered alloys and semimetals, every crystal of over 24 atoms, and those with Pr, Nd or a noble gas.", "properties": {"valence offset": {"bar": "missed, with a mean error in a change of 0.92 eV, against a bar of 0.35 and 1.76 for predicting no change", "least_change_taken_as_resolved": "0.95 eV"}, "conduction offset": {"bar": "missed, with a mean error in a change of 0.70 eV, against a bar of 0.35 and 1.42 for predicting no change", "least_change_taken_as_resolved": "0.95 eV"}}}, "warnings": ["AlInAs₂ is a small ordered cell, which stands for a crystal whose mixed atoms are usually disordered. Its gap and band edges may differ from a random one's by a few tenths of an eV.", "Nothing tests how far the two crystals would react in time, or whether this interface could be grown. Other faces, endings or oxygen contents can give very different values."], "caution": "Some of these results are doubtful; see the notes after them.", "substrate": {"formula": "AlInAs2", "space_group": "P-4m2", "lattice_lengths_A": [4.14, 4.14, 5.898], "face": "(112)", "cells_in_the_ending": 1, "outer_planes_before_relaxing": "AlInAs₂, AlInAs₂ at 2.2 Å", "on_the_relaxed_bare_face": "each element's outermost atom lies at a depth of 0.0 Å for As, 0.7 Å for In and 0.8 Å for Al", "hse06_gap_eV": 1.4, "r2scan_rvv10_gap_without_spin_orbit_coupling_eV": 1.22, "spin_orbit_coupling_included": true, "bare_ionisation_energy_eV": 5.35, "bare_electron_affinity_eV": 3.95}, "film": {"formula": "ScVO4", "space_group": "I4_1/amd", "lattice_lengths_A": [6.775, 6.775, 6.118], "face": "(101)", "cells_in_the_ending": 1, "outer_planes_before_relaxing": "Sc, O₃ at 0.4 Å, VO at 1.1 Å, VO at 2.3 Å", "on_the_relaxed_bare_face": "each element's outermost atom lies at a depth of 0.0 Å for O, 0.2 Å for Sc and 0.8 Å for V", "note": "The lattice lengths are the unstrained crystal's, and the bare levels the strained film's.", "hse06_gap_eV": 4.14, "r2scan_rvv10_gap_without_spin_orbit_coupling_eV": 2.99, "spin_orbit_coupling_included": false, "bare_ionisation_energy_eV": 7.37, "bare_electron_affinity_eV": 3.23}, "fit": "3 cells of ScVO₄(101) on 2 of AlInAs₂(112), with [1-1-1] along [1-10], in 97.3 Å² and 232 atoms; the film is strained by +4.9% and +0.0% in the plane and −2.8% along its normal", "values": {"valence_offset_eV": -3.44, "conduction_offset_eV": -0.7, "work_of_separation_J_per_m2": 0.61, "shortest_distance_across_A": 1.84, "interface_dipole_eV": -1.42, "alignment": "staggered (type II), with the lower conduction edge in ScVO₄ and the higher valence edge in AlInAs₂"}, "standard_errors": {}, "definitions": {"valence_offset_eV": "The film's valence edge less the substrate's.", "conduction_offset_eV": "The film's conduction edge less the substrate's.", "work_of_separation_J_per_m2": "The energy to part the interface into two relaxed slabs, with the film still strained.", "shortest_distance_across_A": "The shortest distance between an atom of the substrate and one of the film.", "interface_dipole_eV": "How far joining raises the film's levels against the substrate's, from where a common vacuum level puts them."}, "search": ["the learned potential PET-MAD, with D3's dispersion, relaxed 32 placings, and has a work of separation of 0.70 J/m² for this one", "AlInAs₂ ends, before relaxing and in one cell of its face, in AlInAs₂, AlInAs₂ at 2.2 Å", "ScVO₄ ends, before relaxing and in one cell of its face, in Sc, O₃ at 0.4 Å, VO at 1.1 Å, VO at 2.3 Å", "AlInAs₂'s indices are on its ordered cell's axes, and its (112) is the (110) face of its parent zincblende"], "other_endings": [], "bonding": "shortest distance across 1.84 Å (O–Al, the film's atom first); contacts within 1.17 times their covalent radii and 0.7 Å of both atoms' shortest: O–Al 2.1 per nm² at 1.84–1.85 Å, Sc–As 3.1 per nm² at 2.66–3.20 Å", "structure": {"cell_A": [[5.855, 0.0, 0.0], [0.0, 16.621, 0.0], [0.0, 0.0, 53.76]], "symbols": "As In Al As As In Al As As In Al As As In Al As As In Al As As In Al As As In Al As As In Al As As In Al As As In Al As As In Al As As In Al As As In Al As As In Al As As In Al As As In Al As As In Al As As In Al As As In Al As As In Al As As In Al As As In Al As Sc O O O O V V O O O O Sc Sc O O O O V V O O O O Sc Sc O O O O V V O O O O Sc Sc O O O O V V O O O O Sc Sc O O O O V V O O O O Sc Sc O O O O V V O O O O Sc Sc O O O O V V O O O O Sc Sc O O O O V V O O O O Sc Sc O O O O V V O O O O Sc Sc O O O O V V O O O O Sc Sc O O O O V V O O O O Sc Sc O O O O V V O O O O Sc", "substrate_atoms": 88, "positions_from_the_learned_potential_A": [[4.31, 1.82, 7.03], [5.43, 4.05, 7.79], [5.42, 8.14, 7.84], [4.11, 6.2, 7.2], [1.46, 8.08, 9.35], [2.95, 1.93, 9.31], [2.93, 6.1, 9.36], [1.48, 4.1, 9.55], [4.37, 6.02, 11.39], [5.83, 8.2, 11.53], [5.84, 4.03, 11.52], [4.35, 2.05, 11.56], [1.46, 3.96, 13.49], [2.93, 6.12, 13.58], [2.93, 1.97, 13.58], [1.46, 8.29, 13.67], [4.39, 1.9, 15.57], [5.85, 4.06, 15.66], [0.0, 8.22, 15.66], [4.39, 6.23, 15.74], [1.46, 8.14, 17.64], [2.93, 2.0, 17.73], [2.93, 6.16, 17.73], [1.46, 4.17, 17.82], [4.39, 6.08, 19.72], [0.0, 8.25, 19.81], [5.85, 4.09, 19.81], [4.39, 2.11, 19.9], [1.46, 4.02, 21.8], [2.93, 6.19, 21.89], [2.93, 2.03, 21.89], [1.46, 0.04, 21.98], [4.38, 1.99, 23.84], [0.05, 4.12, 24.05], [0.01, 8.29, 23.99], [4.4, 6.28, 24.07], [1.57, 8.24, 25.94], [3.02, 2.06, 26.07], [2.88, 6.14, 26.06], [1.45, 4.15, 26.3], [4.27, 6.03, 28.03], [5.73, 16.44, 27.74], [5.74, 4.06, 28.32], [4.4, 1.99, 28.25], [4.31, 10.13, 7.03], [5.43, 12.36, 7.79], [5.42, 16.45, 7.84], [4.11, 14.51, 7.2], [1.46, 16.39, 9.35], [2.95, 10.24, 9.31], [2.93, 14.41, 9.36], [1.48, 12.41, 9.55], [4.37, 14.33, 11.39], [5.83, 16.51, 11.53], [5.84, 12.34, 11.52], [4.35, 10.36, 11.56], [1.46, 12.27, 13.49], [2.93, 14.44, 13.58], [2.93, 10.28, 13.58], [1.46, 16.6, 13.67], [4.39, 10.21, 15.57], [5.85, 12.37, 15.66], [0.0, 16.53, 15.66], [4.39, 14.54, 15.74], [1.46, 16.45, 17.64], [2.93, 10.31, 17.73], [2.93, 14.47, 17.73], [1.46, 12.48, 17.82], [4.39, 14.39, 19.72], [0.0, 16.56, 19.81], [5.85, 12.4, 19.81], [4.39, 10.42, 19.9], [1.46, 12.33, 21.8], [2.93, 14.5, 21.89], [2.93, 10.34, 21.89], [1.46, 8.35, 21.98], [4.35, 10.26, 23.92], [0.04, 12.37, 24.02], [5.81, 16.62, 23.9], [4.45, 14.57, 23.95], [1.52, 16.54, 25.76], [3.02, 10.49, 26.24], [2.89, 14.52, 25.82], [1.42, 12.58, 26.23], [3.93, 14.54, 27.93], [5.57, 8.29, 27.76], [5.55, 12.79, 28.11], [4.49, 10.54, 28.46], [0.21, 6.82, 46.49], [4.58, 8.23, 46.73], [2.99, 10.5, 46.72], [0.35, 11.09, 46.3], [1.81, 7.97, 45.92], [3.27, 9.0, 45.96], [0.42, 11.14, 44.66], [5.76, 6.62, 44.53], [3.56, 9.19, 44.3], [2.92, 6.22, 43.9], [0.54, 9.61, 43.89], [1.45, 7.72, 43.61], [4.61, 9.94, 42.51], [1.11, 5.83, 42.19], [5.46, 8.0, 42.19], [2.46, 8.44, 41.95], [0.26, 11.07, 41.38], [5.61, 6.5, 41.38], [2.78, 8.66, 40.33], [4.22, 9.63, 40.33], [0.08, 6.72, 39.76], [1.42, 9.29, 39.49], [2.94, 7.19, 39.46], [5.69, 10.73, 39.22], [1.14, 7.49, 38.08], [5.42, 8.92, 37.8], [3.89, 11.02, 37.83], [4.81, 5.95, 37.54], [2.61, 8.58, 36.96], [4.06, 9.55, 36.97], [5.12, 6.17, 35.91], [0.72, 7.14, 35.91], [4.34, 9.78, 35.33], [3.77, 6.82, 35.1], [1.35, 10.22, 35.08], [2.21, 8.26, 34.8], [5.41, 10.49, 33.7], [1.97, 6.43, 33.36], [0.42, 8.55, 33.38], [3.23, 9.07, 33.06], [5.02, 5.97, 32.72], [0.56, 7.04, 32.6], [3.54, 9.29, 31.43], [5.02, 10.31, 31.54], [0.61, 7.06, 30.94], [2.13, 9.94, 30.69], [3.81, 7.77, 30.76], [4.6, 5.91, 30.71], [2.16, 12.36, 46.49], [0.68, 13.77, 46.73], [4.94, 16.04, 46.72], [2.3, 0.0, 46.3], [3.76, 13.51, 45.92], [5.22, 14.54, 45.96], [2.37, 0.06, 44.66], [1.86, 12.16, 44.53], [5.51, 14.74, 44.3], [4.88, 11.76, 43.9], [2.49, 15.15, 43.89], [3.4, 13.26, 43.61], [0.71, 15.48, 42.51], [3.06, 11.37, 42.19], [1.56, 13.54, 42.19], [4.41, 13.98, 41.95], [2.21, 16.61, 41.38], [1.71, 12.04, 41.38], [4.73, 14.2, 40.33], [0.32, 15.17, 40.33], [2.03, 12.26, 39.76], [3.37, 14.83, 39.49], [4.89, 12.73, 39.46], [1.79, 16.27, 39.22], [3.1, 13.03, 38.08], [1.52, 14.46, 37.8], [5.84, 16.56, 37.83], [0.9, 11.49, 37.54], [4.56, 14.12, 36.96], [0.16, 15.09, 36.97], [1.22, 11.71, 35.91], [2.67, 12.68, 35.91], [0.4, 15.24, 35.29], [5.74, 12.4, 35.12], [3.36, 15.77, 35.1], [4.12, 13.73, 34.93], [1.58, 16.06, 33.73], [3.91, 12.0, 33.42], [2.66, 14.21, 33.41], [0.6, 14.96, 32.16], [1.05, 11.76, 32.75], [2.56, 12.68, 32.63], [0.18, 14.93, 30.55], [1.25, 16.03, 29.7], [2.67, 12.69, 31.0], [4.51, 15.61, 30.5], [0.24, 13.2, 29.82], [0.77, 11.36, 30.78], [4.11, 1.28, 46.49], [2.63, 2.69, 46.73], [1.04, 4.96, 46.72], [4.25, 5.55, 46.3], [5.71, 2.43, 45.92], [1.32, 3.46, 45.96], [4.32, 5.6, 44.66], [3.81, 1.08, 44.53], [1.61, 3.65, 44.3], [0.97, 0.68, 43.9], [4.44, 4.07, 43.89], [5.35, 2.18, 43.61], [2.66, 4.4, 42.51], [5.01, 0.29, 42.19], [3.51, 2.46, 42.19], [0.51, 2.89, 41.95], [4.17, 5.53, 41.38], [3.66, 0.96, 41.38], [0.82, 3.11, 40.33], [2.27, 4.09, 40.33], [3.98, 1.18, 39.76], [5.32, 3.75, 39.49], [0.99, 1.65, 39.46], [3.74, 5.19, 39.22], [5.05, 1.95, 38.08], [3.47, 3.38, 37.8], [1.94, 5.48, 37.83], [2.85, 0.41, 37.54], [0.66, 3.04, 36.96], [2.11, 4.01, 36.97], [3.17, 0.63, 35.91], [4.62, 1.6, 35.91], [2.31, 4.19, 35.29], [1.84, 1.27, 35.03], [5.23, 4.65, 35.09], [0.24, 2.72, 34.79], [3.47, 4.95, 33.72], [5.78, 0.81, 33.44], [4.21, 2.95, 33.47], [1.08, 3.46, 32.77], [2.95, 0.42, 32.44], [4.4, 1.45, 32.66], [1.58, 3.7, 31.2], [3.04, 4.68, 31.38], [4.71, 1.69, 31.07], [0.31, 4.4, 30.06], [1.96, 2.24, 30.5], [3.05, 0.49, 30.32]], "relaxed_positions_A": [[4.31, 1.82, 7.03], [5.43, 4.05, 7.79], [5.42, 8.14, 7.84], [4.11, 6.2, 7.2], [1.46, 8.08, 9.35], [2.95, 1.93, 9.31], [2.93, 6.1, 9.36], [1.48, 4.1, 9.55], [4.37, 6.02, 11.39], [5.83, 8.2, 11.53], [5.84, 4.03, 11.52], [4.35, 2.05, 11.56], [1.46, 3.96, 13.49], [2.93, 6.12, 13.58], [2.93, 1.97, 13.58], [1.46, 8.29, 13.67], [4.39, 1.9, 15.57], [5.85, 4.06, 15.66], [0.0, 8.22, 15.66], [4.39, 6.23, 15.74], [1.46, 8.14, 17.64], [2.93, 2.0, 17.73], [2.93, 6.16, 17.73], [1.46, 4.17, 17.82], [4.39, 6.08, 19.72], [0.0, 8.25, 19.81], [5.85, 4.09, 19.81], [4.39, 2.11, 19.9], [1.46, 4.02, 21.8], [2.93, 6.19, 21.89], [2.93, 2.03, 21.89], [1.46, 0.04, 21.98], [4.38, 1.99, 23.85], [0.05, 4.12, 24.03], [0.0, 8.3, 23.99], [4.4, 6.27, 24.07], [1.56, 8.24, 25.97], [3.0, 2.07, 26.07], [2.89, 6.15, 26.04], [1.44, 4.16, 26.3], [4.26, 6.05, 28.05], [5.71, 16.46, 27.69], [5.74, 4.08, 28.3], [4.39, 2.0, 28.27], [4.31, 10.13, 7.03], [5.43, 12.36, 7.79], [5.42, 16.45, 7.84], [4.11, 14.51, 7.2], [1.46, 16.39, 9.35], [2.95, 10.24, 9.31], [2.93, 14.41, 9.36], [1.48, 12.41, 9.55], [4.37, 14.33, 11.39], [5.83, 16.51, 11.53], [5.84, 12.34, 11.52], [4.35, 10.36, 11.56], [1.46, 12.27, 13.49], [2.93, 14.44, 13.58], [2.93, 10.28, 13.58], [1.46, 16.6, 13.67], [4.39, 10.21, 15.57], [5.85, 12.37, 15.66], [0.0, 16.53, 15.66], [4.39, 14.54, 15.74], [1.46, 16.45, 17.64], [2.93, 10.31, 17.73], [2.93, 14.47, 17.73], [1.46, 12.48, 17.82], [4.39, 14.39, 19.72], [0.0, 16.56, 19.81], [5.85, 12.4, 19.81], [4.39, 10.42, 19.9], [1.46, 12.33, 21.8], [2.93, 14.5, 21.89], [2.93, 10.34, 21.89], [1.46, 8.35, 21.98], [4.34, 10.26, 23.94], [0.04, 12.37, 24.01], [5.81, 16.62, 23.89], [4.45, 14.56, 23.97], [1.52, 16.54, 25.76], [3.0, 10.48, 26.24], [2.89, 14.51, 25.84], [1.39, 12.58, 26.26], [3.91, 14.59, 27.98], [5.6, 8.3, 27.82], [5.51, 12.81, 28.12], [4.47, 10.54, 28.49], [0.21, 6.81, 46.47], [4.57, 8.21, 46.7], [2.98, 10.48, 46.69], [0.35, 11.07, 46.27], [1.8, 7.95, 45.89], [3.26, 8.98, 45.93], [0.41, 11.12, 44.63], [5.76, 6.6, 44.51], [3.56, 9.18, 44.28], [2.92, 6.2, 43.88], [0.54, 9.6, 43.87], [1.45, 7.7, 43.58], [4.61, 9.92, 42.49], [1.1, 5.82, 42.16], [5.46, 7.98, 42.17], [2.45, 8.42, 41.93], [0.26, 11.05, 41.35], [5.61, 6.49, 41.36], [2.77, 8.64, 40.3], [4.22, 9.61, 40.3], [0.07, 6.71, 39.73], [1.42, 9.28, 39.47], [2.94, 7.18, 39.43], [5.69, 10.71, 39.19], [1.14, 7.47, 38.05], [5.41, 8.91, 37.78], [3.89, 11.0, 37.81], [4.8, 5.93, 37.51], [2.61, 8.57, 36.94], [4.06, 9.54, 36.94], [5.12, 6.15, 35.88], [0.71, 7.12, 35.89], [4.35, 9.78, 35.32], [3.78, 6.83, 35.09], [1.36, 10.21, 35.06], [2.21, 8.24, 34.74], [5.4, 10.48, 33.65], [1.97, 6.42, 33.35], [0.43, 8.54, 33.38], [3.26, 9.07, 33.06], [5.02, 5.97, 32.73], [0.56, 7.02, 32.58], [3.54, 9.29, 31.41], [5.03, 10.3, 31.56], [0.62, 7.06, 30.93], [2.1, 9.92, 30.71], [3.81, 7.76, 30.77], [4.6, 5.9, 30.68], [2.16, 12.35, 46.47], [0.67, 13.75, 46.7], [4.94, 16.02, 46.69], [2.3, -0.01, 46.27], [3.76, 13.49, 45.89], [5.22, 14.52, 45.93], [2.37, 0.04, 44.63], [1.85, 12.14, 44.51], [5.51, 14.72, 44.28], [4.87, 11.74, 43.88], [2.49, 15.14, 43.87], [3.4, 13.24, 43.58], [0.7, 15.46, 42.49], [3.06, 11.36, 42.16], [1.56, 13.53, 42.17], [4.41, 13.96, 41.93], [2.21, 16.59, 41.35], [1.71, 12.03, 41.36], [4.72, 14.18, 40.3], [0.31, 15.15, 40.3], [2.03, 12.25, 39.73], [3.37, 14.82, 39.47], [4.89, 12.72, 39.43], [1.79, 16.25, 39.19], [3.09, 13.01, 38.05], [1.51, 14.45, 37.78], [5.84, 16.54, 37.81], [0.9, 11.47, 37.51], [4.56, 14.11, 36.94], [0.15, 15.08, 36.94], [1.22, 11.69, 35.88], [2.66, 12.67, 35.89], [0.42, 15.24, 35.28], [5.74, 12.39, 35.1], [3.37, 15.75, 35.08], [4.11, 13.71, 34.87], [1.58, 16.05, 33.67], [3.88, 11.98, 33.42], [2.69, 14.21, 33.39], [0.61, 14.88, 32.2], [1.02, 11.77, 32.73], [2.54, 12.67, 32.6], [0.18, 14.93, 30.59], [1.23, 16.04, 29.77], [2.68, 12.67, 30.98], [4.51, 15.59, 30.6], [0.24, 13.21, 29.83], [0.75, 11.35, 30.73], [4.11, 1.27, 46.47], [2.62, 2.67, 46.7], [1.03, 4.94, 46.69], [4.25, 5.53, 46.27], [5.71, 2.41, 45.89], [1.31, 3.44, 45.93], [4.32, 5.58, 44.63], [3.8, 1.06, 44.51], [1.61, 3.64, 44.28], [0.97, 0.66, 43.88], [4.44, 4.06, 43.87], [5.35, 2.16, 43.58], [2.66, 4.38, 42.49], [5.01, 0.28, 42.16], [3.51, 2.44, 42.17], [0.5, 2.88, 41.93], [4.16, 5.51, 41.35], [3.66, 0.95, 41.36], [0.82, 3.1, 40.3], [2.27, 4.07, 40.3], [3.98, 1.17, 39.73], [5.32, 3.73, 39.47], [0.99, 1.64, 39.43], [3.74, 5.17, 39.19], [5.04, 1.93, 38.05], [3.46, 3.37, 37.78], [1.93, 5.46, 37.81], [2.85, 0.39, 37.51], [0.66, 3.03, 36.94], [2.11, 4.0, 36.94], [3.17, 0.61, 35.88], [4.61, 1.58, 35.89], [2.34, 4.2, 35.28], [1.85, 1.27, 35.01], [5.24, 4.64, 35.07], [0.22, 2.7, 34.71], [3.46, 4.91, 33.66], [5.79, 0.8, 33.41], [4.22, 2.93, 33.45], [1.09, 3.46, 32.79], [2.94, 0.41, 32.41], [4.4, 1.42, 32.61], [1.59, 3.69, 31.2], [3.05, 4.67, 31.41], [4.74, 1.69, 31.04], [0.33, 4.39, 30.07], [1.99, 2.24, 30.51], [3.05, 0.44, 30.25]], "largest_force_eV_per_A": 0.014}, "notes_on_the_results": {"warnings": ["Alone, the slab of ScVO₄ carries a field, by which its bare levels were moved 0.14 eV.", "The joined cell has rearranged, moving an atom of O in ScVO₄ by 1.7 Å, and another search could end elsewhere.", "In the joined cell, through much of the slab of ScVO₄, some distances between neighbours have changed by about 0.3 Å beyond any strain, so it may no longer have the structure that is named."]}, "run_times": ["structure search with the learned potential PET-MAD and D3 (232 atoms): 719 s on 16 vCPUs (AMD EPYC).", "r²SCAN+rVV10 potentials and edges of a bulk crystal in our DFT code, 2 runs (4 to 12 atoms): 4 to 7 s each on 16 vCPUs (AMD EPYC).", "HSE06 band edges of a bulk crystal in our DFT code, 2 runs (4 to 12 atoms): 7 to 10 s each on 16 vCPUs (AMD EPYC).", "r²SCAN+rVV10 relaxation of a slab in our DFT code, 3 runs (88 to 232 atoms): 130 to 939 s each on 16 vCPUs (AMD EPYC).", "r²SCAN+rVV10 single point of a slab in our DFT code, 3 runs (88 to 232 atoms): 122 to 316 s each on 16 vCPUs (AMD EPYC, Intel Xeon)."]}